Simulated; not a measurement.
{"formula": "RaAg6Se4", "space_group": "I4/mmm", "property": "electric field gradients and quadrupole couplings", "method": {"name": "r²SCAN", "program": "dft", "known_error": "In our tests on 74 crystals, 83 quadrupole couplings of various elements lay typically 10% from the measured ones, and within 25% four times in five, though small ones can be far off."}, "notes": ["The gradients are for atoms at rest. Vzz is the tensor's principal value of largest size. A site's number counts its element's sites in the structure's order.", "We haven't compared a gradient at Ra with measurement, so the known error doesn't cover it.", "The values leave out spin–orbit coupling.", "The remaining notes are on the crystal's structure and ground state.", "Nearly all the compounds of Ra from which the hull is built are copies of like elements' compounds, so a missing competing phase is likelier than usual.", "r²SCAN puts Cu's and Ag's filled d levels too high, so such a compound's gap is typically 0.6 to 1.1 eV too narrow, and can close."], "caution": "Some of these results are doubtful; see the notes after them.", "values": {"sites": {"Ag1": {"Vzz_1e21_V_per_m2": -1.51, "asymmetry": 0.0, "Vzz_axis": "along c"}, "Ag2": {"Vzz_1e21_V_per_m2": 2.22, "asymmetry": 0.01, "Vzz_axis": "at right angles to c"}, "Ra": {"Vzz_1e21_V_per_m2": -1.07, "asymmetry": 0.0}, "Se1": {"Vzz_1e21_V_per_m2": 9.74, "asymmetry": 0.0}, "Se2": {"Vzz_1e21_V_per_m2": 4.0, "asymmetry": 0.0}}}, "structure": {"cell": {"a": 4.306, "c": 28.146}, "sites": [["Ag", "4d", 0, 0.5, 0.25], ["Ag", "8g", 0, 0.5, 0.1256], ["Ra", "2a", 0, 0, 0], ["Se", "4e", 0, 0, 0.1882], ["Se", "4e", 0, 0, 0.436]], "relaxed_in": "r²SCAN", "starting_structure": "a guess, made by putting other elements into another crystal's structure, with its cell estimated from like compounds, by learned potentials and a fit to DFT's volumes"}, "ground_state": {"method": "r²SCAN", "program": "dft", "energy_above_hull_meV_per_atom": 34, "magnetic_order": "none"}, "notes_on_the_results": {"notes": ["By Löwdin's projections, Ag1's d orbitals hold 9.92 electrons, and dxy + dx²−y² − (dxz + dyz)/2 − dz² is 0.00, with z along the axis of Vzz; Ag2's d orbitals hold 9.91 electrons, and dxy + dx²−y² − (dxz + dyz)/2 − dz² is 0.00, with z along the axis of Vzz. These counts move charge from anions to cations, so they compare only between sites with like neighbours, and to about 0.03 electron. A positive imbalance makes Vzz more positive, but uneven p orbitals, which aren't counted, often outweigh it.", "At Ra, Se1 and Se2, a coarser mesh of k-points may change the gradient by up to a quarter, or by 0.04 × 10²¹ V/m² where it is small."]}, "run_times": {"this_property": ["r²SCAN single point with electric field gradients (11 atoms, 675 k-points): 21 s on 16 vCPUs (Intel Xeon).", "r²SCAN single point with electric field gradients (11 atoms, 400 k-points): 85 s on 4 vCPUs (Intel Xeon).", "r²SCAN single point (11 atoms, 400 k-points): 92 s on 4 vCPUs (Intel Xeon).", "Together these used 17 vCPU-minutes."]}}